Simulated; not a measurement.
{"series": "Pairs of an interstitial Li with a defect on a site of As in zinc-blende GaAs, at the charge 0", "what_changes": "the partner", "about": "These values are gathered from the members' own records, and the series may have further members that aren't given here. A pair of members is compared in the methods that have both. The methods disagree on it if two put it in opposite orders, each by more than any stated margin, and it's otherwise too close to tell if one is within that margin. Signs are counted likewise. A percentage is null where the mean size is within the margin. Agreement between methods doesn't show that they're right.", "quantities": [{"quantity": "the relaxation volume, in Å³", "methods_and_checks": ["Plane-wave PAW DFT, from supercells' stresses, with each method on its own lattice. Against measurements, and as a share of their mean size, HSE06 missed the volumes of 12 dopants in Si, Ge, GaAs and diamond by 20% on average, the pressure shifts of 16 levels in Si, Ge, GaAs and InP by 19%, and the traceless dipoles of 6 defects in Si and diamond by 26%, with every clear sign right. Most of those levels' shifts are largely the band's own. No other host was checked, and so no oxide or nitride."], "members": [{"member": "C on a site of As", "HSE06": -20.2, "DD-r²SCAN": -19.0, "r²SCAN": -19.1}, {"member": "Ga on a site of As", "HSE06": 11.7, "DD-r²SCAN": 11.1, "r²SCAN": 10.9}, {"member": "Si on a site of As", "HSE06": 6.2, "DD-r²SCAN": 6.4, "r²SCAN": 6.3}], "agreement": {"margin": 0.7, "all methods": {"on_each_member's_sign": {"agree": 3, "disagree": 0}, "on_each_pair's_order": {"agree": 3, "disagree": 0}}, "DD-r²SCAN against HSE06": {"on_each_member's_sign": {"agree": 3, "disagree": 0}, "on_each_pair's_order": {"agree": 3, "disagree": 0}, "mean_difference": 0.267, "mean_absolute_difference_as_percent_of_the_mean_size": 5.2, "mean_absolute_difference_in_changes_between_members_as_percent_of_their_mean_size": 5.6}, "r²SCAN against HSE06": {"on_each_member's_sign": {"agree": 3, "disagree": 0}, "on_each_pair's_order": {"agree": 3, "disagree": 0}, "mean_difference": 0.133, "mean_absolute_difference_as_percent_of_the_mean_size": 5.2, "mean_absolute_difference_in_changes_between_members_as_percent_of_their_mean_size": 6.0}}}]}